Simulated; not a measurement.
{"step": "CHCHCHCHCHCH* → 2 CHCHCH*", "face": "Cu(111)", "method": "r²SCAN+rVV10 single points in two plane-wave PAW programs, our DFT code and VASP 6.6.1 (at 600 eV, mostly on its GW or hard potentials, with real-space projectors and from a rough start in RPBE), on a saddle and the minima on its two sides, as rev-vdW-DF2 made them from a learned potential's path. They share the slab of 64 atoms, the k-mesh and the smearing. Both values are without spin, so that they can be compared. rev-vdW-DF2 found no moment at the saddle, though r²SCAN may have a lower, magnetic state. The minima needn't be the lowest states of the reactants and products, and a star marks what is adsorbed. This tests the programs, and says nothing of the functional's own error.", "bonded": {"before": "C to 2 Cu (×2); C to 1 Cu (×2)", "top": "C to 3 Cu (×4); C to 1 Cu (×2)", "after": "C to 3 Cu (×4); C to 1 Cu (×2)"}, "top_above_the_minimum_before_it_eV": {"our DFT code": 0.745, "VASP": 0.749, "difference": "0.004 eV, 0.5% of their mean size"}, "top_above_the_minimum_after_it_eV": {"our DFT code": 0.103, "VASP": 0.1, "difference": "0.003 eV, 3.0% of their mean size"}, "run_times": ["r²SCAN+rVV10 single point on a slab in our DFT code, with a search for lower electronic states, 3 runs (76 atoms): 171 to 238 s each on 16 vCPUs (AMD EPYC, Intel Xeon)."]}